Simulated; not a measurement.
{"material": "amorphous Ge₂₆As₂₂Te₃₃.₈Se₁₈.₂", "family": "chalcogenide glasses", "design": {"Ge": 26, "As": 22, "Sb": 0, "Si": 0, "Ga": 0, "chalcogens": {"Te": 65, "Se": 35}}, "nominal_atomic_percent": {"Ge": 26, "As": 22, "Te": 33.8, "Se": 18.2}, "method": "One small cell of this glass, which a learned potential quenched from the melt. r²SCAN-D3 in the DFT code relaxed the atoms without spin, in a cell whose volume the potential had set, and HSE06 was run on the result. A gap lies between a cell's highest filled and lowest empty levels at Γ. The gap without tail states leaves about four orbitals per hundred atoms out of each band. The formation energy is from the elements' crystals, with no correction. The quench is many orders of magnitude faster than any real melt's, and the glass has no hydrogen or pores, so a deposited film may be denser or lighter. This composition may crystallise or unmix when it is really melted. In tests r²SCAN-D3 lowered the potential's resting cells by 20 to 75 meV/atom, so the potential's structures are approximate.", "check_against_measurements": "None of these values has been checked against measurements.", "atoms_in_the_cell": {"As": 18, "Ge": 22, "Se": 15, "Te": 28}, "shows_crystalline_order": false, "formation_energy_ev_per_atom": 0.027, "r2scan_gap_ev": 0.294, "r2scan_gap_without_tail_states_ev": 0.941, "hse06_gap_ev": 0.502, "hse06_gap_without_tail_states_ev": 1.28, "relaxation": {"converged": true, "steps": 14, "energy_change_ev": -1.896, "largest_force_left_ev_per_angstrom": 0.042}, "structure_from_the_learned_potential": {"cubic_cell_side_angstrom": 13.779, "positions_angstrom": {"As": [[4.664, 6.078, 3.653], [12.453, 5.357, 8.403], [11.352, 3.929, 6.665], [0.742, 9.119, 7.797], [1.87, 13.374, 6.554], [13.076, 8.587, 2.005], [12.623, 3.124, 9.87], [9.848, 5.308, 11.527], [5.892, 7.943, 2.517], [1.376, 12.921, 8.948], [13.594, 12.072, 6.055], [7.817, 8.467, 3.995], [10.43, 7.331, 12.843], [13.362, 11.235, 8.394], [1.235, 10.102, 5.544], [12.731, 0.776, 13.648], [8.937, 13.226, 3.714], [5.124, 13.231, 2.479]], "Ge": [[1.138, 5.745, 4.444], [5.088, 4.916, 13.588], [10.497, 6.516, 9.454], [2.733, 11.41, 12.394], [2.776, 13.39, 1.7], [2.882, 9.177, 9.028], [13.103, 9.042, 4.414], [10.367, 2.144, 9.448], [10.189, 11.147, 3.169], [1.635, 4.743, 0.004], [1.608, 9.523, 1.21], [6.281, 12.084, 0.379], [3.907, 5.804, 9.947], [10.704, 13.102, 0.135], [7.993, 7.81, 13.003], [4.674, 4.057, 6.575], [1.475, 2.892, 8.586], [12.071, 4.333, 11.941], [7.698, 10.335, 12.672], [6.876, 8.266, 9.317], [3.301, 3.148, 2.991], [8.247, 13.585, 11.04]], "Se": [[13.067, 6.994, 5.601], [1.549, 1.472, 2.513], [0.663, 10.423, 12.856], [3.349, 6.41, 0.608], [1.511, 11.6, 2.617], [2.858, 7.546, 4.334], [8.81, 9.551, 2.058], [11.849, 11.556, 1.558], [6.127, 5.695, 5.565], [2.621, 13.694, 13.109], [9.177, 1.943, 11.519], [6.925, 10.394, 10.358], [2.715, 7.788, 10.912], [9.804, 11.856, 11.969], [11.079, 10.119, 5.148]], "Te": [[11.265, 8.65, 10.763], [3.703, 1.459, 9.21], [3.54, 11.609, 9.763], [4.669, 11.073, 3.939], [13.488, 6.028, 2.083], [4.517, 9.982, 13.663], [9.03, 3.271, 3.575], [7.922, 13.281, 8.46], [0.087, 6.168, 12.052], [9.011, 3.751, 7.886], [10.829, 1.231, 4.063], [8.512, 0.278, 1.238], [5.225, 2.621, 1.217], [11.772, 3.115, 0.436], [0.461, 1.782, 6.392], [5.859, 13.678, 12.067], [4.525, 1.945, 5.066], [10.378, 5.4, 4.678], [6.617, 6.403, 11.16], [4.852, 8.292, 7.61], [3.286, 3.752, 11.678], [5.832, 3.224, 8.8], [8.872, 7.647, 7.75], [10.576, 13.684, 8.093], [12.996, 0.53, 11.106], [2.379, 5.19, 7.489], [7.409, 6.194, 1.276], [7.035, 10.653, 5.285]]}}, "structure_relaxed_by_dft": {"cubic_cell_side_angstrom": 13.779, "positions_angstrom": {"As": [[4.675, 6.102, 3.587], [12.348, 5.462, 8.473], [11.484, 3.953, 6.728], [0.697, 9.163, 7.664], [1.941, 13.405, 6.472], [13.234, 8.352, 1.923], [12.595, 3.291, 9.801], [9.767, 5.415, 11.589], [5.853, 8.029, 2.457], [1.19, 13.035, 8.815], [13.699, 12.102, 5.842], [7.795, 8.552, 3.917], [10.416, 7.476, 12.82], [13.282, 11.281, 8.2], [1.325, 10.114, 5.464], [12.681, 0.757, 13.688], [9.154, 13.284, 3.98], [5.184, 13.073, 2.368]], "Ge": [[1.246, 5.571, 4.681], [4.915, 4.986, 13.477], [10.404, 6.593, 9.489], [2.46, 11.582, 12.324], [2.815, 13.454, 1.672], [2.797, 9.153, 8.935], [13.225, 8.898, 4.368], [10.431, 2.152, 9.325], [10.279, 11.156, 3.287], [1.473, 4.756, 0.143], [1.494, 9.746, 1.044], [5.977, 11.949, 0.246], [3.827, 5.799, 10.008], [10.573, 13.157, 0.334], [7.969, 7.858, 12.908], [4.99, 4.148, 6.566], [1.882, 2.627, 8.921], [11.98, 4.411, 11.902], [7.536, 10.331, 12.821], [6.725, 8.339, 9.413], [3.215, 3.398, 3.059], [8.293, 13.357, 11.03]], "Se": [[13.142, 6.941, 5.693], [1.692, 1.426, 2.713], [0.393, 10.575, 12.777], [3.272, 6.439, 0.659], [1.504, 11.637, 2.562], [2.886, 7.45, 4.474], [8.969, 9.569, 2.061], [11.869, 11.601, 1.627], [6.245, 5.858, 5.482], [2.617, 0.055, 13.079], [9.194, 1.741, 11.346], [6.519, 10.466, 10.604], [2.473, 7.707, 10.749], [9.634, 11.654, 12.288], [11.147, 9.942, 5.139]], "Te": [[11.118, 8.801, 10.67], [4.318, 1.2, 8.543], [3.254, 11.684, 9.797], [4.474, 11.098, 3.912], [13.689, 5.882, 2.259], [4.051, 9.924, 13.577], [9.133, 3.196, 3.687], [8.408, 12.707, 8.521], [13.699, 6.262, 12.263], [9.037, 3.465, 7.586], [11.135, 1.243, 3.666], [8.286, 13.729, 1.527], [5.353, 3.034, 1.48], [11.664, 3.092, 0.351], [0.424, 1.734, 6.727], [5.914, 13.745, 12.115], [4.6, 2.124, 5.022], [10.788, 5.268, 4.567], [6.37, 6.444, 11.204], [4.86, 8.438, 7.572], [3.329, 3.805, 11.666], [6.045, 3.285, 8.824], [8.637, 7.544, 7.793], [10.922, 13.715, 8.017], [13.04, 0.462, 11.239], [2.621, 5.006, 7.679], [7.402, 6.327, 1.185], [6.939, 10.738, 5.127]]}}, "run_times": ["a learned potential's quench at 0.5 K/ps in LAMMPS, 4 melts to a run, 4 runs (400 to 401 atoms): 5,199 to 5,375 s each on 4 vCPUs (AMD EPYC).", "a learned potential's quench of 6 small cells in LAMMPS (81 atoms): 192 s on 4 vCPUs (AMD EPYC).", "r²SCAN-D3 relaxation, 6 runs (80 to 83 atoms): 167 to 511 s each on 16 vCPUs (Intel Xeon).", "r²SCAN-D3 single point, 6 runs (80 to 83 atoms): 11 to 28 s each on 16 vCPUs (AMD EPYC, Intel Xeon).", "HSE06 single point, 6 runs (80 to 83 atoms): 35 to 108 s each on 16 vCPUs (AMD EPYC, Intel Xeon)."]}